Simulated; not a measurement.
{"formula": "BaCm(CO3)2F", "space_group": "R-3m", "property": "magnetic ground state among collinear orders", "method": {"name": "r²SCAN", "program": "dft", "known_error": "On compounds of Ce, Yb and the actinides in our tests, it told rightly whether a magnet has a net moment or is an antiferromagnet in 29 of 41, and gave moments to 30 of 43 that have no magnetic order."}, "notes": ["The moments are spins alone, and a site's is that within a sphere whose radius is about 0.4 of its atom's shortest bond.", "The values with spin–orbit coupling rest on a further run, with no atom moved and the spins started along c. All the others leave it out.", "Nearly all the compounds of Cm from which the hull is built are copies of like elements' compounds, so a missing competing phase is likelier than usual.", "The gap in r²SCAN is typically 20 to 30% too narrow, by our tests.", "With spin–orbit coupling a gap in r²SCAN is usually too narrow, so it needn't be nearer the real one than the gap without.", "The nearest spins form triangles, whose three spins can't all be opposed. So a non-collinear order, which this search leaves out, may be lower."], "caution": "Some of these results are doubtful; see the notes after them.", "structure": {"cell": {"a": 5.036, "c": 37.96}, "sites": [["Ba", "3a", 0, 0, 0], ["Ba", "3b", 0, 0, 0.5], ["Cm", "6c", 0, 0, 0.245], ["C", "6c", 0, 0, 0.1069], ["C", "6c", 0, 0, 0.374], ["O", "18h", 0.1469, 0.8531, 0.106], ["O", "18h", 0.1472, 0.8528, 0.3731], ["F", "6c", 0, 0, 0.1843]], "relaxed_in": "r²SCAN", "starting_structure": "a guess, made by putting other elements into another crystal's structure, with its cell estimated from like compounds, by learned potentials and a fit to DFT's volumes"}, "values": {"magnetic_order": "antiferromagnetic", "kind_of_order_is_decided_in_this_method": true, "net_moment_μB_per_formula_unit": 0.0, "site_moments_μB": {"Cm": [6.4, -6.4]}, "with_spin_orbit": {"sizes_of_spin_moments_μB": {"Cm": 6.23}}, "without_it_on_the_same_k_points": {"sizes_of_spin_moments_μB": {"Cm": 6.4}}, "list_of_orders": [{"order": "the ground state's order (spins opposed in 2/3 of the Cm–Cm pairs at 5.04 Å, 2/3 at 6.62 Å and 2/3 at 7.31 Å)", "energy_meV_per_magnetic_atom": -1.1}, {"order": "spins opposed in 2/3 of the Cm–Cm pairs at 5.04 Å, 1/3 at 6.62 Å and 1/3 at 7.31 Å", "energy_meV_per_magnetic_atom": -1.1}, {"order": "spins opposed in 2/3 of the Cm–Cm pairs at 5.04 Å, 2/3 at 6.62 Å and 1/3 at 7.31 Å", "energy_meV_per_magnetic_atom": -1.0}, {"order": "spins opposed in 2/3 of the Cm–Cm pairs at 5.04 Å, 1/3 at 6.62 Å and 2/3 at 7.31 Å", "energy_meV_per_magnetic_atom": -1.0}, {"order": "parallel spins", "energy_meV_per_magnetic_atom": 0}]}, "ground_state": {"method": "r²SCAN", "program": "dft", "energy_above_hull_meV_per_atom": 0}, "notes_on_the_results": {"notes": ["By their coarse meshes of k-points, the list's energies can be several meV off.", "Spins are opposed in 2/3 of the Cm–Cm pairs at 5.04 Å and in 2/3 at 6.62 Å. The spins form alternating (110) layers, 2.5 Å apart. The pairs that O bridges at over 140° are Cm–O–Cm at 5.04 Å (149°), 2/3 opposed.", "This is the lowest state found from eight collinear starts. The list's distances and energies, per Cm, are from rougher runs with fewer k-points, on the structure relaxed from parallel spins. With the full k-points, and relaxed only where that promised a gain, this state lies 1.1 meV per Cm below parallel spins. Relaxing this order promised next to no gain, so its structure is the one to which the parallel start relaxed. The list leaves out further states, from 0.0 up.", "The ground state's band edges weren't searched for again with spin–orbit coupling, so its gap with that may be too wide."]}}